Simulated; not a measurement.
{"material": "P-4m2 AlInAs₂(100) [zincblende (110)] on I-42d CuInSe₂(110)", "family": "junctions of semiconductors and insulators", "design": {"substrate": "CuInSe2", "film": "AlInAs2", "fit": 1}, "method": "One abrupt interface between two stoichiometric slabs in vacuum, at 0 K, with the film strained to the substrate. Indices are on the axes of each space group's standard setting. Each crystal was relaxed beforehand in r²SCAN+rVV10 in VASP. The learned potential PET-MAD ranked its faces and endings, and with D3 chose the arrangement, and but for magnetic metals and some other magnets set the film's thinning and inner displacements and each slab's far face, which DFT holds as they are. r²SCAN+rVV10 in our DFT code (PAW, 480 eV, dipole correction) relaxed up to 6 Å on each side of the interface, and the same atoms of each slab alone, for up to three pairs of endings. The values are those of the pair with the highest work of separation less the cost of its two cuts, which is the potential's less what the bare slabs gain in DFT. Band edges are those of the unstrained bulk crystals in HSE06, plus any spin–orbit shift from r²SCAN in VASP, lined up by the atoms' potentials in each slab's middle, and followed to the interface along any field there.", "check_against_measurements": {"summary": "The valence offsets were compared with published measurements on 103 pairs, whatever face was measured, and the conduction offsets on 40, many of them derived from measured gaps. They were 0.91 and 0.93 eV off (root mean square). Half of the valence offsets were within 0.38 eV, but 19 missed by over 1 eV, and the worst by 3.9 eV. Sorted afterwards, those with a face that is said to be made neutral by a partly filled plane, or with a warning of a field, did no better than predicting no change, and those with a gap of over 6 eV were about 1.2 eV off. The work and the dipole are unchecked. About a fifth of the library was added after this comparison: most of its magnets, ordered alloys and semimetals, every crystal of over 24 atoms, and those with Pr, Nd or a noble gas.", "properties": {"valence offset": {"bar": "missed, with a mean error in a change of 0.92 eV, against a bar of 0.35 and 1.76 for predicting no change", "least_change_taken_as_resolved": "0.95 eV"}, "conduction offset": {"bar": "missed, with a mean error in a change of 0.70 eV, against a bar of 0.35 and 1.42 for predicting no change", "least_change_taken_as_resolved": "0.95 eV"}}}, "known_limit": "Our DFT code often warns that a k-mesh, which is shifted off Γ, lacks the crystal's symmetry. For 107 bulk crystals with that warning, the HSE06 gaps were within 0.1 eV of VASP's. Its effect on the slabs is untested.", "warnings": ["Under this face, AlInAs₂'s ordered cell has planes with unlike shares of In and Al, where a random alloy's are alike. So its bare levels and the values belong to this ordering and ending, and needn't be the alloy's.", "AlInAs₂ is a small ordered cell, which stands for a crystal whose mixed atoms are usually disordered. Its gap and band edges may differ from a random one's by a few tenths of an eV.", "Nothing tests how far the two crystals would react in time, or whether this interface could be grown. Other faces, endings or oxygen contents can give very different values."], "caution": "Some of these results are doubtful; see the notes after them.", "substrate": {"formula": "CuInSe2", "space_group": "I-42d", "lattice_lengths_A": [5.786, 5.786, 11.613], "face": "(110)", "cells_in_the_ending": 1, "outer_planes_before_relaxing": "CuInSe₂, CuInSe₂ at 2.2 Å", "on_the_relaxed_bare_face": "each element's outermost atom lies at a depth of 0.0 Å for Se, 0.9 Å for In and 0.9 Å for Cu", "hse06_gap_eV": 0.74, "r2scan_rvv10_gap_without_spin_orbit_coupling_eV": 0.03, "spin_orbit_coupling_included": true, "bare_ionisation_energy_eV": 5.55, "bare_electron_affinity_eV": 4.81}, "film": {"formula": "AlInAs2", "space_group": "P-4m2", "lattice_lengths_A": [4.14, 4.14, 5.898], "face": "(100)", "cells_in_the_ending": 1, "outer_planes_before_relaxing": "AlAs, InAs at 2.1 Å", "on_the_relaxed_bare_face": "each element's outermost atom lies at a depth of 0.0 Å for As, 0.8 Å for Al and 2.3 Å for In", "note": "The lattice lengths are the unstrained crystal's, and the bare levels the strained film's.", "hse06_gap_eV": 1.4, "r2scan_rvv10_gap_without_spin_orbit_coupling_eV": 1.22, "spin_orbit_coupling_included": true, "bare_ionisation_energy_eV": 5.4, "bare_electron_affinity_eV": 4.0}, "fit": "2 cells of AlInAs₂(100) on 1 of CuInSe₂(110), with [011] along [1-11], in 47.5 Å² and 92 atoms; the film is strained by −1.2% and −1.6% in the plane and +1.1% along its normal", "values": {"valence_offset_eV": 0.18, "conduction_offset_eV": 0.83, "work_of_separation_J_per_m2": 1.45, "shortest_distance_across_A": 2.35, "interface_dipole_eV": 0.02, "alignment": "staggered (type II), with the lower conduction edge in CuInSe₂ and the higher valence edge in AlInAs₂"}, "standard_errors": {}, "definitions": {"valence_offset_eV": "The film's valence edge less the substrate's.", "conduction_offset_eV": "The film's conduction edge less the substrate's.", "work_of_separation_J_per_m2": "The energy to part the interface into two relaxed slabs, with the film still strained.", "shortest_distance_across_A": "The shortest distance between an atom of the substrate and one of the film.", "interface_dipole_eV": "How far joining raises the film's levels against the substrate's, from where a common vacuum level puts them."}, "search": ["the learned potential PET-MAD, with D3's dispersion, relaxed 32 placings of 2 pairs of endings, and has a work of separation of 1.46 J/m² for this one", "CuInSe₂ ends, before relaxing and in one cell of its face, in CuInSe₂, CuInSe₂ at 2.2 Å", "AlInAs₂ ends, before relaxing and in one cell of its face, in AlAs, InAs at 2.1 Å", "AlInAs₂'s indices are on its ordered cell's axes, and its (100) is the (110) face of its parent zincblende"], "other_endings": ["in the same DFT with AlInAs₂ ending in InAs, AlAs at 2.1 Å, which ranks 0.19 J/m² behind: valence offset +0.05 eV, conduction offset +0.71 eV, dipole −0.23 eV and work of separation 1.26 J/m², with a bare ionisation energy of 5.27 eV for AlInAs₂ and As–Cu nearest across (its joined cell's furthest atom, of Se, moved 0.19 Å)"], "bonding": "shortest distance across 2.35 Å (As–Cu, the film's atom first); contacts within 1.17 times their covalent radii and 0.7 Å of both atoms' shortest: As–Cu 2.1 per nm² at 2.35 Å, Al–Se 4.2 per nm² at 2.44–2.49 Å, As–In 2.1 per nm² at 2.58 Å", "structure": {"cell_A": [[7.103, 0.0, 0.0], [-2.39, 6.689, 0.0], [0.0, 0.0, 60.48]], "symbols": "Se Cu In Se Se Cu In Se Se Cu In Se Se Cu In Se Se Cu In Se Se Cu In Se Se Cu In Se Se Cu In Se Se Cu In Se Se Cu In Se Se Cu In Se In As Al As In As Al As In As Al As In As Al As In As Al As In As Al As In As Al As In As Al As In As Al As In As Al As In As Al As In As Al As", "substrate_atoms": 44, "positions_from_the_learned_potential_A": [[4.72, 4.08, 7.48], [2.67, 3.07, 8.2], [-1.91, 6.52, 8.18], [2.55, 0.93, 7.31], [1.19, 4.34, 9.52], [3.31, 0.13, 9.42], [5.92, 3.27, 9.63], [5.73, 0.69, 9.76], [2.28, 0.76, 11.53], [4.7, 6.68, 11.63], [2.36, 3.38, 11.65], [4.8, 4.27, 11.78], [5.99, 0.94, 13.57], [-1.2, 3.34, 13.7], [3.55, -0.0, 13.7], [1.1, 4.08, 13.82], [4.65, 4.08, 15.62], [2.36, 3.34, 15.74], [0.0, 0.0, 15.74], [2.44, 0.94, 15.87], [1.24, 4.28, 17.66], [3.55, 0.0, 17.79], [5.91, 3.34, 17.79], [5.85, 0.74, 17.91], [2.29, 0.74, 19.71], [0.0, 0.0, 19.83], [2.36, 3.34, 19.83], [4.79, 4.28, 19.96], [5.99, 0.94, 21.76], [-1.2, 3.34, 21.88], [3.55, -0.0, 21.88], [1.1, 4.08, 22.0], [4.65, 4.08, 23.81], [2.37, 3.32, 23.9], [0.02, 0.01, 23.91], [2.45, 0.92, 24.06], [1.25, 4.29, 25.8], [1.15, 6.69, 26.02], [-1.16, 3.33, 25.95], [5.85, 0.73, 26.06], [2.34, 0.77, 27.97], [0.01, 0.16, 28.04], [2.25, 3.38, 28.04], [4.73, 4.38, 28.08], [-2.13, 6.58, 52.5], [2.58, 0.76, 53.17], [3.45, 0.15, 50.95], [5.73, 1.05, 50.87], [7.01, 0.14, 48.77], [2.41, 0.88, 48.81], [3.45, 0.15, 46.7], [5.72, 1.05, 46.7], [7.0, 0.15, 44.61], [2.39, 0.9, 44.61], [3.45, 0.15, 42.52], [5.72, 1.05, 42.52], [7.0, 0.15, 40.43], [2.39, 0.9, 40.43], [3.45, 0.15, 38.34], [5.72, 1.05, 38.34], [7.0, 0.15, 36.25], [2.39, 0.9, 36.24], [3.46, 0.15, 34.16], [5.74, 1.04, 34.14], [6.96, 0.18, 32.0], [2.38, 0.88, 32.07], [3.52, 0.18, 30.02], [5.8, 0.98, 29.82], [2.62, 3.24, 52.5], [4.93, 4.11, 53.17], [5.81, 3.49, 50.95], [0.98, 4.39, 50.87], [2.27, 3.48, 48.77], [4.77, 4.23, 48.81], [5.81, 3.49, 46.7], [0.98, 4.39, 46.7], [2.25, 3.49, 44.61], [4.74, 4.24, 44.61], [5.81, 3.49, 42.52], [0.98, 4.39, 42.52], [2.25, 3.49, 40.43], [4.74, 4.24, 40.43], [5.81, 3.49, 38.34], [0.98, 4.39, 38.34], [2.25, 3.49, 36.25], [4.74, 4.24, 36.24], [5.81, 3.48, 34.16], [0.97, 4.39, 34.16], [2.26, 3.47, 32.1], [4.74, 4.26, 32.09], [5.82, 3.38, 30.08], [0.96, 4.4, 30.02]], "relaxed_positions_A": [[4.72, 4.08, 7.48], [2.67, 3.07, 8.2], [-1.91, 6.52, 8.18], [2.55, 0.93, 7.31], [1.19, 4.34, 9.52], [3.31, 0.13, 9.42], [5.92, 3.27, 9.63], [5.73, 0.69, 9.76], [2.28, 0.76, 11.53], [4.7, 6.68, 11.63], [2.36, 3.38, 11.65], [4.8, 4.27, 11.78], [5.99, 0.94, 13.57], [-1.2, 3.34, 13.7], [3.55, 0.0, 13.7], [1.1, 4.08, 13.82], [4.65, 4.08, 15.62], [2.36, 3.34, 15.74], [0.0, 0.0, 15.74], [2.44, 0.94, 15.87], [1.24, 4.28, 17.66], [3.55, 0.0, 17.79], [5.91, 3.34, 17.79], [5.85, 0.74, 17.91], [2.29, 0.74, 19.71], [0.0, 0.0, 19.83], [2.36, 3.34, 19.83], [4.79, 4.28, 19.96], [5.99, 0.94, 21.76], [-1.2, 3.34, 21.88], [3.55, 0.0, 21.88], [1.1, 4.08, 22.0], [4.65, 4.08, 23.81], [2.37, 3.32, 23.9], [0.02, 0.01, 23.91], [2.45, 0.92, 24.06], [1.25, 4.29, 25.8], [1.15, 6.69, 26.02], [-1.16, 3.33, 25.95], [5.85, 0.73, 26.06], [2.34, 0.77, 27.97], [0.01, 0.16, 28.04], [2.25, 3.38, 28.04], [4.73, 4.38, 28.08], [-2.13, 6.58, 52.5], [2.58, 0.76, 53.17], [3.45, 0.15, 50.95], [5.73, 1.05, 50.87], [7.01, 0.14, 48.77], [2.41, 0.88, 48.81], [3.45, 0.15, 46.7], [5.72, 1.05, 46.7], [7.0, 0.15, 44.61], [2.39, 0.9, 44.61], [3.45, 0.15, 42.52], [5.72, 1.05, 42.52], [7.0, 0.15, 40.43], [2.39, 0.9, 40.43], [3.45, 0.15, 38.34], [5.72, 1.05, 38.34], [7.0, 0.15, 36.25], [2.39, 0.9, 36.24], [3.46, 0.15, 34.16], [5.74, 1.04, 34.14], [6.96, 0.18, 32.0], [2.38, 0.88, 32.07], [3.52, 0.18, 30.02], [5.8, 0.98, 29.82], [2.62, 3.24, 52.5], [4.93, 4.11, 53.17], [5.81, 3.49, 50.95], [0.98, 4.39, 50.87], [2.27, 3.48, 48.77], [4.77, 4.23, 48.81], [5.81, 3.49, 46.7], [0.98, 4.39, 46.7], [2.25, 3.49, 44.61], [4.74, 4.24, 44.61], [5.81, 3.49, 42.52], [0.98, 4.39, 42.52], [2.25, 3.49, 40.43], [4.74, 4.24, 40.43], [5.81, 3.49, 38.34], [0.98, 4.39, 38.34], [2.25, 3.49, 36.25], [4.74, 4.24, 36.24], [5.81, 3.48, 34.16], [0.97, 4.39, 34.16], [2.26, 3.47, 32.1], [4.74, 4.26, 32.09], [5.82, 3.38, 30.08], [0.96, 4.4, 30.02]], "largest_force_eV_per_A": 0.078}, "notes_on_the_results": {"warnings": ["r²SCAN all but closes CuInSe₂'s gap, so its edges are less sure."]}, "run_times": ["structure search with the learned potential PET-MAD and D3 (92 atoms): 185 s on 16 vCPUs (AMD EPYC).", "r²SCAN+rVV10 potentials and edges of a bulk crystal in our DFT code, 2 runs (4 to 8 atoms): 4 to 10 s each on 16 vCPUs (AMD EPYC).", "HSE06 band edges of a bulk crystal in our DFT code, 2 runs (4 to 8 atoms): 7 to 13 s each on 16 vCPUs (AMD EPYC).", "r²SCAN+rVV10 relaxation of a slab in our DFT code, 5 runs (44 to 92 atoms): 44 to 389 s each on 16 vCPUs (AMD EPYC).", "r²SCAN+rVV10 single point of a slab in our DFT code, 5 runs (44 to 92 atoms): 38 to 198 s each on 16 vCPUs (AMD EPYC)."]}